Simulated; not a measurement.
{"material": "Fm-3m NdTe(100) on Fm-3m SrO(100)", "family": "metals on semiconductors and insulators", "design": {"substrate": "SrO", "film": "NdTe", "fit": 1}, "method": "One abrupt interface between two stoichiometric slabs in vacuum, at 0 K, with the film strained to the substrate. Indices are on the axes of each space group's standard setting. Each crystal was relaxed beforehand in r²SCAN+rVV10 in VASP. The learned potential PET-MAD ranked its faces and endings, and with D3 chose the arrangement, and but for magnetic metals and some other magnets set the film's thinning and inner displacements and each slab's far face, which DFT holds as they are. r²SCAN+rVV10 in our DFT code (PAW, 480 eV, dipole correction) relaxed up to 6 Å on each side of the interface, and the same atoms of each slab alone, for up to three pairs of endings. The values are those of the pair with the highest work of separation less the cost of its two cuts, which is the potential's less what the bare slabs gain in DFT. Band edges are those of the unstrained bulk crystals in HSE06, plus any spin–orbit shift from r²SCAN in VASP, lined up by the atoms' potentials in each slab's middle, and followed to the interface along any field there.", "check_against_measurements": {"summary": "The barriers were compared with published measurements on 249 pairs, whatever face was measured and with a pair's two barriers related by its measured gap, and were 0.45 eV off for electrons and 0.53 for holes (root mean square), with the largest misses on wide gaps. Their differences between two substrates under one metal beat predicting none, though for electrons only narrowly without the gaps of over 5 eV, but those between two metals on one substrate didn't: they were 0.44 eV off against 0.38, though 70% of those measured at 0.2 eV or more had the right sign. The works were compared with those of 62 pairs, mostly from liquid drops on ceramics or glass and then raised by 28% (the median by which the solid metals' calculated surface energies exceed their liquids' measured surface tensions), and were 0.76 J/m² too high on average, most of all on nitrides, SiC and diamond, and their differences were worse than predicting none (1.04 against 0.54 J/m²). The dipole is unchecked. Where two metals' barriers were calculated to differ by 0.65 eV or more, the measured difference was typically a third of that, so a ranking of metals is the calculation's, and may not hold in real contacts. The 25 electron barriers that were calculated at 0.6 eV or less, with 1.5 eV or more for holes, were 0.5 eV too low on average. About a fifth of the library was added after this comparison: most of its magnets, ordered alloys and semimetals, every crystal of over 24 atoms, and those with Pr, Nd or a noble gas. Eleven electron barriers with those metals, seven of them Cr's, were then 0.77 eV off, or 0.43 without Cr on BN, which was 2.2 eV too low. Three more were stopped unfinished.", "properties": {"electron barrier": {"bar": "missed, with an error in a change of substrate of 0.63 eV, against a bar of 0.40 and 1.31 for predicting no change", "least_change_taken_as_resolved": "0.65 eV"}, "hole barrier": {"bar": "missed, with an error in a change of substrate of 0.80 eV, against a bar of 0.40 and 1.71 for predicting no change", "least_change_taken_as_resolved": "0.8 eV"}}, "failed": {"a barrier's change between two metals on one substrate": "an error of 0.44 eV, against a bar of 0.40 and 0.38 for predicting no change", "work of separation": "an error in a change of 1.04 J/m², against a bar of 0.45 and 0.54 for predicting no change"}}, "known_limit": "Against measurements of liquid metals on crystals with a gap, this method's works of separation did worse than predicting no change. They are those of ideal, clean faces, and can be many times the measured ones, above all on diamond, SiC and nitrides. Our DFT code often warns that a k-mesh, which is shifted off Γ, lacks the crystal's symmetry. For 107 bulk crystals with that warning, the HSE06 gaps were within 0.1 eV of VASP's. Its effect on the slabs is untested.", "warnings": ["The 4f electrons of Nd are held in the core, as for a trivalent atom, by pslibrary's PAW files with an added f projector that was set by agreement with VASP.", "Nothing tests how far the two crystals would react in time, or whether this interface could be grown. Other faces, endings or oxygen contents can give very different values."], "caution": "Some of these results are doubtful; see the notes after them.", "substrate": {"formula": "SrO", "space_group": "Fm-3m", "lattice_lengths_A": [5.149, 5.149, 5.149], "face": "(100)", "cells_in_the_ending": 1, "outer_planes_before_relaxing": "SrO, SrO at 2.6 Å", "on_the_relaxed_bare_face": "each element's outermost atom lies at a depth of 0.0 Å for Sr and 0.1 Å for O", "hse06_gap_eV": 4.77, "r2scan_rvv10_gap_without_spin_orbit_coupling_eV": 3.75, "spin_orbit_coupling_included": true, "bare_ionisation_energy_eV": 4.81, "bare_electron_affinity_eV": 0.04}, "film": {"formula": "NdTe", "space_group": "Fm-3m", "lattice_lengths_A": [6.339, 6.339, 6.339], "face": "(100)", "cells_in_the_ending": 1, "outer_planes_before_relaxing": "NdTe, NdTe at 3.2 Å", "on_the_relaxed_bare_face": "each element's outermost atom lies at a depth of 0.0 Å for Te and 0.4 Å for Nd", "note": "The lattice lengths are the unstrained crystal's, and the bare levels the strained film's.", "bare_work_function_eV": 2.92}, "fit": "5 cells of NdTe(100) on 8 of SrO(100), with [031] along [001], in 106.0 Å² and 152 atoms; the film is strained by +2.7% and +2.7% in the plane and −0.5% along its normal", "values": {"electron_barrier_eV": 0.76, "hole_barrier_eV": 4.02, "work_of_separation_J_per_m2": 0.6, "shortest_distance_across_A": 2.25, "interface_dipole_eV": 2.13}, "standard_errors": {}, "definitions": {"electron_barrier_eV": "The substrate's conduction edge less the Fermi level.", "hole_barrier_eV": "The Fermi level less the substrate's valence edge.", "work_of_separation_J_per_m2": "The energy to part the interface into two relaxed slabs, with the film still strained.", "shortest_distance_across_A": "The shortest distance between an atom of the substrate and one of the film.", "interface_dipole_eV": "How far joining raises the film's levels against the substrate's, from where a common vacuum level puts them."}, "search": ["the learned potential PET-MAD, with D3's dispersion, relaxed 32 placings, and has a work of separation of 0.61 J/m² for this one", "SrO ends, before relaxing and in one cell of its face, in SrO, SrO at 2.6 Å", "NdTe ends, before relaxing and in one cell of its face, in NdTe, NdTe at 3.2 Å", "the potential has no spin, and was given La in place of Nd"], "other_endings": [], "bonding": "shortest distance across 2.25 Å (Nd–O, the film's atom first); contacts within 1.17 times their covalent radii and 0.7 Å of both atoms' shortest: Nd–O 1.9 per nm² at 2.25 Å, Te–Sr 5.7 per nm² at 3.31–3.66 Å, Nd–Sr 3.8 per nm² at 3.91–4.07 Å", "structure": {"cell_A": [[7.282, 7.282, 0.0], [-7.282, 7.282, 0.0], [0.0, 0.0, 43.2]], "symbols": "Sr O Sr O Sr O Sr O Sr O Sr O Sr O Sr O Sr O Sr O Sr O Sr O Sr O Sr O Sr O Sr O Sr O Sr O Sr O Sr O Sr O Sr O Sr O Sr O Sr O Sr O Sr O Sr O Sr O Sr O Sr O Sr O Sr O Sr O Sr O Sr O Sr O Sr O Sr O Sr O Sr O Sr O Sr O Sr O Sr O Sr O Sr O Sr O Sr O Sr O Sr O Sr O Sr O Sr O Sr O Sr O Nd Te Nd Te Nd Te Nd Te Nd Te Nd Te Nd Te Nd Te Nd Te Nd Te Nd Te Nd Te Nd Te Nd Te Nd Te Nd Te Nd Te Nd Te Nd Te Nd Te", "substrate_atoms": 112, "positions_from_the_learned_potential_A": [[3.64, 10.92, 7.24], [-1.82, 5.46, 7.31], [-1.82, 5.46, 9.79], [3.64, 10.92, 9.79], [-3.64, 3.64, 12.37], [-1.82, 5.46, 12.37], [-1.82, 5.46, 14.94], [-3.64, 3.64, 14.94], [-3.64, 3.64, 17.52], [-1.82, 5.46, 17.52], [-1.83, 5.46, 20.03], [-3.64, 3.69, 20.15], [3.55, 10.78, 22.7], [-2.08, 5.33, 23.55], [-3.64, 7.28, 7.24], [-1.82, 9.1, 7.31], [-1.82, 9.1, 9.79], [-3.64, 7.28, 9.79], [-3.64, 7.28, 12.37], [-1.82, 9.1, 12.37], [-1.82, 9.1, 14.94], [-3.64, 7.28, 14.94], [-3.64, 7.28, 17.52], [-1.82, 9.1, 17.52], [-1.8, 9.1, 20.03], [-3.56, 7.3, 20.25], [-3.82, 7.28, 22.82], [-1.55, 9.24, 23.55], [7.28, 7.28, 7.24], [-5.46, 9.1, 7.31], [1.82, 1.82, 9.79], [7.28, 7.28, 9.79], [0.0, 0.0, 12.37], [-5.46, 9.1, 12.37], [-5.46, 9.1, 14.94], [0.0, 0.0, 14.94], [0.0, 0.0, 17.52], [-5.46, 9.1, 17.52], [1.83, 1.84, 20.11], [0.02, 0.03, 20.1], [7.22, 7.34, 22.6], [1.83, 1.89, 22.56], [-0.0, 3.64, 7.24], [1.82, 5.46, 7.31], [1.82, 5.46, 9.79], [-0.0, 3.64, 9.79], [0.0, 3.64, 12.37], [1.82, 5.46, 12.37], [1.82, 5.46, 14.94], [0.0, 3.64, 14.94], [0.0, 3.64, 17.52], [1.82, 5.46, 17.52], [1.81, 5.44, 20.11], [-0.04, 3.69, 20.17], [0.0, 3.55, 22.73], [1.81, 5.39, 22.57], [-0.0, 7.28, 7.24], [1.82, 9.1, 7.31], [1.82, 9.1, 9.79], [-0.0, 7.28, 9.79], [0.0, 7.28, 12.37], [1.82, 9.1, 12.37], [1.82, 9.1, 14.94], [0.0, 7.28, 14.94], [0.0, 7.28, 17.52], [1.82, 9.1, 17.52], [1.82, 9.08, 20.09], [-0.08, 7.27, 20.25], [0.19, 7.28, 22.82], [1.85, 9.01, 22.54], [-0.0, 10.92, 7.24], [1.82, 12.74, 7.31], [-5.46, 5.46, 9.79], [-0.0, 10.92, 9.79], [-0.0, 10.92, 12.37], [1.82, 12.74, 12.37], [1.82, 12.74, 14.94], [-0.0, 10.92, 14.94], [-0.0, 10.92, 17.52], [-5.46, 5.46, 17.52], [-5.46, 5.48, 20.09], [-0.0, 10.87, 20.15], [0.1, 11.06, 22.7], [-5.48, 5.56, 22.53], [3.64, 3.64, 7.24], [-1.82, 12.74, 7.31], [5.46, 5.46, 9.79], [3.64, 3.64, 9.79], [3.64, 3.64, 12.37], [5.46, 5.46, 12.37], [5.46, 5.46, 14.94], [3.64, 3.64, 14.94], [3.64, 3.64, 17.52], [-1.82, 12.74, 17.52], [-1.81, 12.73, 20.05], [-3.59, 10.87, 20.16], [3.65, 3.73, 22.73], [-1.76, 12.74, 22.45], [3.64, 7.28, 7.24], [5.46, 9.1, 7.31], [-1.82, 1.82, 9.79], [3.64, 7.28, 9.79], [3.64, 7.28, 12.37], [5.46, 9.1, 12.37], [5.46, 9.1, 14.94], [3.64, 7.28, 14.94], [3.64, 7.28, 17.52], [-1.82, 1.82, 17.52], [5.45, 9.11, 20.05], [3.62, 7.25, 20.1], [3.71, 7.22, 22.61], [5.41, 9.1, 22.45], [0.36, 6.6, 35.56], [-1.1, 9.51, 35.96], [-1.1, 9.51, 32.63], [0.35, 6.6, 32.49], [0.45, 6.58, 29.36], [-1.13, 9.48, 29.23], [-1.33, 9.43, 25.76], [0.5, 6.67, 26.1], [4.73, 5.14, 35.56], [3.27, 8.05, 35.96], [3.26, 8.06, 32.63], [4.72, 5.14, 32.49], [4.68, 5.17, 29.26], [3.29, 8.07, 29.51], [3.4, 8.08, 26.49], [4.64, 5.14, 25.9], [-1.1, 2.23, 35.56], [-2.55, 5.14, 35.96], [-2.56, 5.14, 32.63], [-1.1, 2.23, 32.49], [-1.06, 2.14, 29.26], [-2.52, 5.12, 29.23], [-2.31, 5.15, 25.76], [-0.99, 2.16, 25.91], [-4.01, 8.05, 35.56], [1.82, 3.68, 35.96], [1.81, 3.69, 32.63], [-4.01, 8.06, 32.49], [-4.11, 8.01, 29.36], [1.81, 3.65, 29.48], [1.82, 3.65, 26.43], [-4.14, 7.91, 26.09], [1.82, 10.96, 35.56], [0.36, 13.88, 35.96], [0.35, 13.88, 32.63], [1.81, 10.97, 32.49], [1.82, 10.93, 29.3], [0.34, 13.8, 29.52], [0.25, 13.78, 26.49], [1.82, 10.93, 25.94]], "relaxed_positions_A": [[3.64, 10.92, 7.24], [-1.82, 5.46, 7.31], [-1.82, 5.46, 9.79], [3.64, 10.92, 9.79], [-3.64, 3.64, 12.37], [-1.82, 5.46, 12.37], [-1.82, 5.46, 14.94], [-3.64, 3.64, 14.94], [-3.64, 3.64, 17.52], [-1.82, 5.46, 17.52], [-1.84, 5.45, 20.06], [-3.64, 3.68, 20.13], [3.56, 10.78, 22.73], [-2.07, 5.34, 23.49], [-3.64, 7.28, 7.24], [-1.82, 9.1, 7.31], [-1.82, 9.1, 9.79], [-3.64, 7.28, 9.79], [-3.64, 7.28, 12.37], [-1.82, 9.1, 12.37], [-1.82, 9.1, 14.94], [-3.64, 7.28, 14.94], [-3.64, 7.28, 17.52], [-1.82, 9.1, 17.52], [-1.8, 9.11, 20.06], [-3.56, 7.3, 20.21], [-3.81, 7.27, 22.83], [-1.57, 9.23, 23.49], [7.28, 7.28, 7.24], [-5.46, 9.1, 7.31], [1.82, 1.82, 9.79], [7.28, 7.28, 9.79], [0.0, 0.0, 12.37], [-5.46, 9.1, 12.37], [-5.46, 9.1, 14.94], [0.0, 0.0, 14.94], [0.0, 0.0, 17.52], [-5.46, 9.1, 17.52], [1.83, 1.84, 20.11], [0.02, 0.03, 20.08], [7.22, 7.34, 22.63], [1.83, 1.88, 22.54], [-0.0, 3.64, 7.24], [1.82, 5.46, 7.31], [1.82, 5.46, 9.79], [-0.0, 3.64, 9.79], [0.0, 3.64, 12.37], [1.82, 5.46, 12.37], [1.82, 5.46, 14.94], [0.0, 3.64, 14.94], [0.0, 3.64, 17.52], [1.82, 5.46, 17.52], [1.81, 5.45, 20.11], [-0.04, 3.69, 20.13], [-0.0, 3.57, 22.75], [1.81, 5.4, 22.54], [-0.0, 7.28, 7.24], [1.82, 9.1, 7.31], [1.82, 9.1, 9.79], [-0.0, 7.28, 9.79], [0.0, 7.28, 12.37], [1.82, 9.1, 12.37], [1.82, 9.1, 14.94], [0.0, 7.28, 14.94], [0.0, 7.28, 17.52], [1.82, 9.1, 17.52], [1.82, 9.09, 20.1], [-0.08, 7.27, 20.21], [0.17, 7.29, 22.83], [1.85, 9.01, 22.52], [-0.0, 10.92, 7.24], [1.82, 12.74, 7.31], [-5.46, 5.46, 9.79], [-0.0, 10.92, 9.79], [0.0, 10.92, 12.37], [1.82, 12.74, 12.37], [1.82, 12.74, 14.94], [0.0, 10.92, 14.94], [0.0, 10.92, 17.52], [-5.46, 5.46, 17.52], [-5.46, 5.48, 20.1], [-0.0, 10.88, 20.13], [0.08, 11.06, 22.73], [-5.49, 5.55, 22.52], [3.64, 3.64, 7.24], [-1.82, 12.74, 7.31], [5.46, 5.46, 9.79], [3.64, 3.64, 9.79], [3.64, 3.64, 12.37], [5.46, 5.46, 12.37], [5.46, 5.46, 14.94], [3.64, 3.64, 14.94], [3.64, 3.64, 17.52], [-1.82, 12.74, 17.52], [-1.81, 12.74, 20.06], [-3.6, 10.88, 20.13], [3.65, 3.72, 22.75], [-1.77, 12.74, 22.44], [3.64, 7.28, 7.24], [5.46, 9.1, 7.31], [-1.82, 1.82, 9.79], [3.64, 7.28, 9.79], [3.64, 7.28, 12.37], [5.46, 9.1, 12.37], [5.46, 9.1, 14.94], [3.64, 7.28, 14.94], [3.64, 7.28, 17.52], [-1.82, 1.82, 17.52], [5.45, 9.11, 20.06], [3.62, 7.26, 20.08], [3.71, 7.22, 22.63], [5.41, 9.1, 22.44], [0.37, 6.56, 35.43], [-1.09, 9.47, 35.83], [-1.1, 9.48, 32.5], [0.36, 6.56, 32.35], [0.43, 6.56, 29.25], [-1.11, 9.47, 29.18], [-1.39, 9.38, 25.73], [0.52, 6.68, 26.06], [4.74, 5.1, 35.43], [3.28, 8.01, 35.83], [3.27, 8.02, 32.5], [4.73, 5.11, 32.35], [4.71, 5.18, 29.12], [3.27, 8.05, 29.41], [3.41, 8.1, 26.43], [4.64, 5.11, 25.89], [-1.09, 2.19, 35.43], [-2.54, 5.1, 35.83], [-2.55, 5.11, 32.5], [-1.09, 2.2, 32.35], [-1.07, 2.12, 29.12], [-2.53, 5.11, 29.18], [-2.25, 5.19, 25.73], [-1.0, 2.18, 25.89], [-4.0, 8.02, 35.43], [1.83, 3.64, 35.83], [1.82, 3.65, 32.5], [-4.01, 8.02, 32.35], [-4.07, 8.03, 29.25], [1.82, 3.65, 29.39], [1.82, 3.65, 26.39], [-4.16, 7.89, 26.06], [1.82, 10.93, 35.43], [0.37, 13.84, 35.83], [0.36, 13.85, 32.5], [1.82, 10.93, 32.35], [1.82, 10.93, 29.2], [0.36, 13.81, 29.41], [0.23, 13.77, 26.43], [1.82, 10.93, 25.95]], "largest_force_eV_per_A": 0.038}, "notes_on_the_results": {"warnings": ["The slab of SrO carries a field, by which its levels are put 0.28 eV lower at the interface than in its middle. The values are less sure for that."]}, "run_times": ["structure search with the learned potential PET-MAD and D3 (152 atoms): 249 s on 16 vCPUs (AMD EPYC).", "r²SCAN+rVV10 potentials and edges of a bulk crystal in our DFT code (2 atoms): 6 s on 16 vCPUs (Intel Xeon).", "HSE06 band edges of a bulk crystal in our DFT code (2 atoms): 6 s on 16 vCPUs (Intel Xeon).", "r²SCAN+rVV10 relaxation of a slab in our DFT code (152 atoms): 6,285 s on 16 vCPUs (Intel Xeon).", "r²SCAN+rVV10 single point of a slab in our DFT code (152 atoms): 1,704 s on 60 vCPUs (Intel Xeon).", "r²SCAN+rVV10 relaxation of a slab in our DFT code, 2 runs (40 to 112 atoms): 46 to 79 s each on 16 vCPUs (AMD EPYC, Intel Xeon).", "r²SCAN+rVV10 single point of a slab in our DFT code, 2 runs (40 to 112 atoms): 30 to 84 s each on 16 vCPUs (AMD EPYC, Intel Xeon)."]}